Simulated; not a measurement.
{"formula": "Sr5Mg18Si13", "space_group": "P-62m", "property": "orbital make-up of the electronic states", "method": {"name": "r²SCAN, with Löwdin's projections of the states", "program": "our DFT code", "known_error": "In our tests on 61 crystals, our DFT code and VASP agreed within 0.05 eV on a centre and 1 point on a share nine times in ten, but another choice of orbitals often changes a share by 10 to 60% of itself, and typically moves a centre by 0.1 eV, or by 0.3 for an early metal's d and 0.7 for a metal's p."}, "notes": ["Our DFT code projects the states on free atoms' orbitals, made orthogonal by Löwdin's method, and our own script averages over energy, so counts and shares are approximate.", "A shell's centre is the mean energy of the middle 80% of its filled states, over all its element's atoms, and its marks are the means around their 10% and 90% points. Its count includes its share of the bonds, so a formally empty shell has one too.", "Energies are from the Fermi level, and states are counted down to −17 eV. A shell may have gaps between its marks, so its centre is a mean and needn't be a level. Weight in a distant band can pull a mark far out, and the centre too.", "Densities of states are of both spins, and are converged to about 5%, except beside narrow peaks and in dips. Those at the Fermi level are averaged over about 0.1 eV, so beside a steep edge they take in its tail.", "The empty d shell of Sr is projected on for the shares, and not for the counts.", "The d shell of Sr is wide enough to take in part of the neighbours' states, so its weight at the Fermi level can be too high."], "caution": "Some of these results are doubtful; see the notes after them.", "values": {"filled_shells": {"Si 3p": {"electrons_per_atom": 4.3, "centre_eV": -2.63, "lower_mark_eV": -4.8, "upper_mark_eV": -1.0}}, "states_at_the_fermi_level_per_eV_per_atom": 0.064, "mean_states_per_eV_per_atom_in_ranges_from_the_fermi_level": {"−1.5 to 0 eV": 0.26, "−0.3 to 0 eV": 0.059, "0 to 0.3 eV": 0.11, "0 to 1.5 eV": 0.34}, "shares_at_the_fermi_level_percent": {"Si 3p": 34, "Sr 4d": 19, "the rest": 47}, "states_at_the_fermi_level_per_eV_per_atom_of_its_element": {"Sr 4d": 0.086, "Si 3p": 0.061}}, "structure": {"cell": {"a": 14.383, "c": 4.381}, "sites": [["Sr", "2c", "1/3", "2/3", 0], ["Sr", "3g", 0.1739, 0, 0.5], ["Mg", "3f", 0.5553, 0, 0], ["Mg", "3g", 0.7198, 0, 0.5], ["Mg", "6j", 0.1765, 0.8034, 0], ["Mg", "6k", 0.1229, 0.4804, 0.5], ["Si", "1a", 0, 0, 0], ["Si", "3f", 0.3646, 0, 0], ["Si", "3f", 0.834, 0, 0], ["Si", "6k", 0.1674, 0.6877, 0.5]], "relaxed_in": "r²SCAN", "starting_structure": "a guess, made by putting other elements into another crystal's structure, and relaxing or resizing it with learned potentials"}, "ground_state": {"method": "r²SCAN", "program": "our DFT code", "energy_above_hull_meV_per_atom": 0, "magnetic_order": "none"}, "notes_on_the_results": {"notes": ["Within 1.5 eV of the Fermi level the density of states, per eV and atom and averaged over about 0.1 eV, is highest (0.51) at the lower end of that range. Within 1.5 eV of the Fermi level it is lowest (0.058) at −0.10 eV.", "The rest of the states lies in shells that aren't named, such as most elements' outer s, or in no orbital, as between the atoms. At the Fermi level it is so large that the named shells are a poor description. Most metals' empty p shells aren't projected on, so their neighbours' counts and shares take in part of that weight."]}, "run_times": {"this_property": ["Our DFT code, r²SCAN single point with density of states, 2 runs (36 atoms, 72 k-points, 540-point k-mesh for the density of states): 4.4 to 4.9 min each on 16 vCPUs (Intel Xeon).", "Of these, the runs added for the analysis of the shells (methods run: r²SCAN) used 70 vCPU-minutes.", "Of these, the runs added for the analysis of the Fermi level (methods run: r²SCAN) used 78 vCPU-minutes.", "A calculation may also rest on runs that weren't added for it."]}}